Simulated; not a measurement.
{"series": "Wet etching by F⁻, with 1 further water molecule: M(OH)₂ with two M′H₃ groups, one of which leaves", "what_changes": "the elements M and M′", "about": "These values are gathered from the members' own records, and the series may have further members that aren't given here. A pair of members is compared in the methods that have both. The methods disagree on it if two put it in opposite orders, each by more than any stated margin, and it's otherwise too close to tell if one is within that margin. Signs are counted likewise. A percentage is null where the mean size is within the margin. Agreement between methods doesn't show that they're right.", "quantities": [{"quantity": "the free-energy barrier at 25 °C, in kJ/mol, as the largest rise from the separate reactants, their complex or an intermediate", "methods_and_checks": ["Each cluster is a free molecule, whose name gives the bond that breaks after a dash, or as atoms 1 and 2 of its SMILES, and one step's rate isn't a film's etch rate. The functionals' values are def2-TZVPD single points by PySCF 2.15.1, in SMD water unless another continuum is named, on B3LYP-D4's structures, which a learned potential proposed, and with B3LYP-D4's vibrations. Any CCSD(T) is Psi4 1.11's DLPNO, with MP2's correction to the basis limit and ωB97M-V's solvation. The separate reactants are the cluster alone, and the etchant with its waters, each at 1 mol/L but for water, which is pure. Every method's barrier is along the path whose top is the lowest found by ωB97M-V, though it may start from a minimum beside that path, and every method's highest free energy is on that same path, which needn't be the lowest by the other methods. These calculations missed their check against measurements. ωB97M-V's barriers are 13 kJ/mol (17%) off on average for molecules in water, and order 49 of 53 clearly different pairs rightly, but its differences are about as far off as the measured ones are large. Against films' etch rates it's 27 kJ/mol (30%) off for Si, Ge and their compounds, and 44 (54%) too low for metals' oxides. It orders only 24 of 35 clear pairs of films rightly, and wrongly makes nitride faster than silica in dilute HF, and Ge slower than Si in H₂O₂.", "The continuum alone hydrates a small ion too weakly, so with few waters the separate reactants lie too high, by tens of kJ/mol where there are none, and the levels above them are too low. The barrier can still be much higher, with so little water to carry a proton or hydrate the group that leaves."], "members": [{"member": "Si(SiH₃)(OH)₂–SiH₃", "note": "Associative.", "ωB97M-V": 15.7, "PBE0-D3(BJ)": 28.4, "r²SCAN-D4": 24.3, "LC-ωPBE-D3(BJ)": 27.0, "CCSD(T)": 21.6, "ωB97M-V in C-PCM": 18.4}, {"member": "Si(GeH₃)(OH)₂–GeH₃", "note": "Associative.", "ωB97M-V": 19.1, "PBE0-D3(BJ)": 30.2, "r²SCAN-D4": 28.1, "LC-ωPBE-D3(BJ)": 23.9, "ωB97M-V in C-PCM": 24.9}, {"member": "Ge(SiH₃)(OH)₂–SiH₃", "note": "Associative.", "ωB97M-V": 91.9, "PBE0-D3(BJ)": 92.3, "r²SCAN-D4": 87.8, "LC-ωPBE-D3(BJ)": 102.7, "CCSD(T)": 94.6, "ωB97M-V in C-PCM": 86.2}, {"member": "Ge(GeH₃)(OH)₂–GeH₃", "note": "Associative.", "ωB97M-V": 81.2, "PBE0-D3(BJ)": 82.5, "r²SCAN-D4": 71.3, "LC-ωPBE-D3(BJ)": 93.1, "ωB97M-V in C-PCM": 78.5}], "agreement": {"margin": 4.0, "all methods": {"on_each_member's_sign": {"agree": 4, "disagree": 0}, "on_each_pair's_order": {"agree": 5, "disagree": 0, "too_close_to_tell": 1}}, "PBE0-D3(BJ) against ωB97M-V": {"on_each_member's_sign": {"agree": 4, "disagree": 0}, "on_each_pair's_order": {"agree": 5, "disagree": 0, "too_close_to_tell": 1}, "mean_difference": 6.37, "mean_absolute_difference_as_percent_of_the_mean_size": 12.3, "mean_absolute_difference_in_changes_between_members_as_percent_of_their_mean_size": 16.1}, "r²SCAN-D4 against ωB97M-V": {"on_each_member's_sign": {"agree": 4, "disagree": 0}, "on_each_pair's_order": {"agree": 5, "disagree": 0, "too_close_to_tell": 1}, "mean_difference": 0.9, "mean_absolute_difference_as_percent_of_the_mean_size": 15.2, "mean_absolute_difference_in_changes_between_members_as_percent_of_their_mean_size": 23.9}, "LC-ωPBE-D3(BJ) against ωB97M-V": {"on_each_member's_sign": {"agree": 4, "disagree": 0}, "on_each_pair's_order": {"agree": 5, "disagree": 0, "too_close_to_tell": 1}, "mean_difference": 9.7, "mean_absolute_difference_as_percent_of_the_mean_size": 18.7, "mean_absolute_difference_in_changes_between_members_as_percent_of_their_mean_size": 7.5}, "ωB97M-V in C-PCM against ωB97M-V": {"on_each_member's_sign": {"agree": 4, "disagree": 0}, "on_each_pair's_order": {"agree": 5, "disagree": 0, "too_close_to_tell": 1}, "mean_difference": 0.025, "mean_absolute_difference_as_percent_of_the_mean_size": 8.1, "mean_absolute_difference_in_changes_between_members_as_percent_of_their_mean_size": 13.7}, "CCSD(T) against ωB97M-V": {"on_each_member's_sign": {"agree": 2, "disagree": 0}, "on_each_pair's_order": {"agree": 1, "disagree": 0}, "mean_difference": 4.3, "mean_absolute_difference_as_percent_of_the_mean_size": 8.0, "mean_absolute_difference_in_changes_between_members_as_percent_of_their_mean_size": 4.2}}}, {"quantity": "the path's highest free energy above the separate reactants at 25 °C, in kJ/mol", "methods_and_checks": ["Each cluster is a free molecule, whose name gives the bond that breaks after a dash, or as atoms 1 and 2 of its SMILES, and one step's rate isn't a film's etch rate. The functionals' values are def2-TZVPD single points by PySCF 2.15.1, in SMD water unless another continuum is named, on B3LYP-D4's structures, which a learned potential proposed, and with B3LYP-D4's vibrations. Any CCSD(T) is Psi4 1.11's DLPNO, with MP2's correction to the basis limit and ωB97M-V's solvation. The separate reactants are the cluster alone, and the etchant with its waters, each at 1 mol/L but for water, which is pure. Every method's barrier is along the path whose top is the lowest found by ωB97M-V, though it may start from a minimum beside that path, and every method's highest free energy is on that same path, which needn't be the lowest by the other methods. These calculations missed their check against measurements. ωB97M-V's barriers are 13 kJ/mol (17%) off on average for molecules in water, and order 49 of 53 clearly different pairs rightly, but its differences are about as far off as the measured ones are large. Against films' etch rates it's 27 kJ/mol (30%) off for Si, Ge and their compounds, and 44 (54%) too low for metals' oxides. It orders only 24 of 35 clear pairs of films rightly, and wrongly makes nitride faster than silica in dilute HF, and Ge slower than Si in H₂O₂.", "The continuum alone hydrates a small ion too weakly, so with few waters the separate reactants lie too high, by tens of kJ/mol where there are none, and the levels above them are too low. The barrier can still be much higher, with so little water to carry a proton or hydrate the group that leaves."], "members": [{"member": "Si(SiH₃)(OH)₂–SiH₃", "ωB97M-V": 2.2, "PBE0-D3(BJ)": 10.6, "r²SCAN-D4": 0.3, "LC-ωPBE-D3(BJ)": 17.1, "CCSD(T)": 8.6, "ωB97M-V in C-PCM": 1.0}, {"member": "Si(GeH₃)(OH)₂–GeH₃", "ωB97M-V": 6.3, "PBE0-D3(BJ)": 13.2, "r²SCAN-D4": 4.7, "LC-ωPBE-D3(BJ)": 14.9, "ωB97M-V in C-PCM": 6.0}, {"member": "Ge(SiH₃)(OH)₂–SiH₃", "ωB97M-V": 86.9, "PBE0-D3(BJ)": 85.7, "r²SCAN-D4": 75.2, "LC-ωPBE-D3(BJ)": 102.6, "CCSD(T)": 91.8, "ωB97M-V in C-PCM": 79.6}, {"member": "Ge(GeH₃)(OH)₂–GeH₃", "ωB97M-V": 79.9, "PBE0-D3(BJ)": 77.9, "r²SCAN-D4": 60.8, "LC-ωPBE-D3(BJ)": 93.1, "ωB97M-V in C-PCM": 70.6}], "agreement": {"margin": 4.0, "all methods": {"on_each_member's_sign": {"agree": 3, "disagree": 0, "too_close_to_tell": 1}, "on_each_pair's_order": {"agree": 5, "disagree": 0, "too_close_to_tell": 1}}, "PBE0-D3(BJ) against ωB97M-V": {"on_each_member's_sign": {"agree": 3, "disagree": 0, "too_close_to_tell": 1}, "on_each_pair's_order": {"agree": 5, "disagree": 0, "too_close_to_tell": 1}, "mean_difference": 3.02, "mean_absolute_difference_as_percent_of_the_mean_size": 10.6, "mean_absolute_difference_in_changes_between_members_as_percent_of_their_mean_size": 12.0}, "r²SCAN-D4 against ωB97M-V": {"on_each_member's_sign": {"agree": 3, "disagree": 0, "too_close_to_tell": 1}, "on_each_pair's_order": {"agree": 6, "disagree": 0}, "mean_difference": -8.58, "mean_absolute_difference_as_percent_of_the_mean_size": 19.6, "mean_absolute_difference_in_changes_between_members_as_percent_of_their_mean_size": 19.0}, "LC-ωPBE-D3(BJ) against ωB97M-V": {"on_each_member's_sign": {"agree": 3, "disagree": 0, "too_close_to_tell": 1}, "on_each_pair's_order": {"agree": 5, "disagree": 0, "too_close_to_tell": 1}, "mean_difference": 13.1, "mean_absolute_difference_as_percent_of_the_mean_size": 29.9, "mean_absolute_difference_in_changes_between_members_as_percent_of_their_mean_size": 7.0}, "ωB97M-V in C-PCM against ωB97M-V": {"on_each_member's_sign": {"agree": 3, "disagree": 0, "too_close_to_tell": 1}, "on_each_pair's_order": {"agree": 6, "disagree": 0}, "mean_difference": -4.53, "mean_absolute_difference_as_percent_of_the_mean_size": 10.3, "mean_absolute_difference_in_changes_between_members_as_percent_of_their_mean_size": 10.1}, "CCSD(T) against ωB97M-V": {"on_each_member's_sign": {"agree": 1, "disagree": 0, "too_close_to_tell": 1}, "on_each_pair's_order": {"agree": 1, "disagree": 0}, "mean_difference": 5.65, "mean_absolute_difference_as_percent_of_the_mean_size": 12.7, "mean_absolute_difference_in_changes_between_members_as_percent_of_their_mean_size": 1.8}}}]}